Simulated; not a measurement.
{"reaction": "MoO2Cl2 + C6H5OH → MoO(OC6H5)(OH)Cl2", "site": "C6H5OH stands for a phenolic hydroxyl. The surface is an oxidised carbon mask, or a resist.", "what": "Addition across Mo=O. It breaks H–O, and makes Mo–O and H–O.", "about": "In area-selective deposition, unwanted growth often starts at a few sites or flaws of the surface that should stay bare. This is one first reaction at such a site, of a precursor, a fragment of one, an inhibitor, a co-reactant or a by-product. The second reactant is a small molecule that stands for one site of a surface, and its other groups only cap the bonds that would go on into the solid. It's free in the gas, so it lacks the solid's stiffness, crowding and neighbouring sites, and a cap that bends round and binds can set a value or a trend. Each molecule is taken as a monomer, though some dimerise, as many of Al's do. The entropies and rates are those of two free molecules, so they don't give a chance of sticking to a surface. The reaction was listed by rule, so the same pair may react faster in another way, and its molecules may never have been made. A complex may be held by a cap, and needn't be the lowest. Formulas show which atoms were joined at the start, and no multiple bonds.", "method": {"program": "PySCF 2.15.1, in Gaussian basis sets with density fitting. Elements beyond Kr have scalar-relativistic core potentials, and lighter ones no relativity.", "search": "The learned potential OrbMol-v2 searched each molecule's shapes, conformers and spins. It sought the path from random guesses with the bonds half made, and by drawing the free molecules together, and followed each saddle down on both sides. Isomers of one complex are taken to interconvert freely.", "structures": "The lowest few forms of each molecule and the lowest path's saddles were relaxed in ωB97X-D3(BJ), in def2-TZVP with def2-SVP on C and H. So were that path's intermediates, and the reactants' complex and the deepest one where the potential binds them by over 34 kJ/mol, in one whole spin. That functional also gave the harmonic vibrations (by finite differences), the dipoles, the Mayer bond orders and the Hirshfeld charges, whose free atoms are spherical, spin-restricted Hartree–Fock ones.", "energies": "Single points on those structures in def2-TZVPD, with no counterpoise correction. ωB97M-V is the main method, and each molecule has the spin that is lowest in it. Open shells are unrestricted, and so is a singlet saddle, pair's complex or molecule with a partly filled d shell, where ωB97X-D3(BJ) finds that lower. Those states were tested for stability only in that functional, from which the others start. The d⁰ molecules of Cr, Ru and Os were tested too, unless a doubt says otherwise, but are taken as open shells only where all four functionals prefer that by 8 kJ/mol or more, since exact exchange favours it. Other singlet molecules are restricted and untested. r²SCAN has no exact exchange, and usually puts barriers too low. Spin–orbit coupling is left out, but for the levels of free O, OH and halogen atoms, which are from separate first-order PBE0 runs in our DFT code.", "thermal_terms": "Ideal gases at 1 bar, of rigid rotors with unscaled harmonic vibrations, each in one conformer. The entropy of modes under about 100 cm⁻¹ is damped by Grimme's formula. All the methods share these terms.", "rates": "Transition-state theory from the free reactants over each saddle, with Eckart's tunnelling. That is in series with their meeting, as hard spheres 5 Å across, and with the products' parting, by detailed balance with such a meeting (or for a single product, with its falling apart at kT/h). They're forward rates, in the limit of high pressure, with any complex in a steady state. An error of 10 kJ/mol changes one eightfold at 300 °C. The shared entropies' error can be tenfold too, and isn't in the spread."}, "known_errors": ["Against measurements on small molecules, ωB97M-V missed three of our five marks. Its reaction enthalpies are off by 7 kJ/mol on average (8%) in 27 cases with no transition metal, which passed, and by 20 (24%) in 14 with one, which missed. Its 16 rates of abstraction are off threefold on average, which passed. Its 12 other rates are off twentyfold, and their changes between like cases by 106%, which missed. The worst are its only two of transition metals: Ti(NMe2)4 with NH3 is ten million times too slow, for no known reason, and Fe(CO)4 with H2, which changes spin, 20,000 times too fast. Its 20 activation energies are off by 7 kJ/mol (42%), which missed. In that order CCSD(T), which lacks that Ti case, is off by 6%, 16%, elevenfold, eightfold and 21%. Four more cases have no calculated rate. Nearly all the rates are of silanes and germanes, and none is of Mo, W, Ru, Rh or Ir, nor of an exchange between centres, a silylation, an addition to an oxo or a transfer of O.", "In 47 random cases with a rate, most of them small, a separate search from other random starts gave one over ten times higher in 1 (2%), by 300,000 times, and over ten times lower in 2.", "DFT refines only the potential's lowest saddle for a stage, unless that fails. ", "No site's model was checked against a measurement on a surface. So a small difference between two sites may be chance."], "molecules": {"MoO2Cl2": {"spin": "singlet", "charges_e": ["Mo +0.89"], "dipole_D": 1.02, "symmetry_number": 2}, "C6H5OH": {"spin": "singlet", "reacting_bonds": ["H–O 0.96 Å, order 0.96"], "dipole_D": 1.35, "symmetry_number": 1}, "MoO(OC6H5)(OH)Cl2": {"spin": "singlet", "reacting_bonds": ["Mo–O 1.85 Å, order 1.00", "H–O 0.96 Å, order 0.94"], "charges_e": ["Mo +0.90"], "dipole_D": 3.16, "symmetry_number": 1}}, "the_parted_bond_in_the_product": "H–O 4.15 Å, order 0.00", "reaction_enthalpy_at_298_K_kJ_mol": {"ωB97M-V": -15.6, "PW6B95-D3(BJ)": -25.2, "PBE0-D3(BJ)": -26.7, "r²SCAN-D4": -37.4, "range": "21.8 kJ/mol, 83% of their mean size", "signs": "agree"}, "of_which_zero_point_kJ_mol": 1.5, "reaction_entropy_at_298_K_J_mol_K": -169.8, "ωB97M-V_reaction_free_energy_at_1_bar_kJ_mol": {"100 °C": 48.8, "200 °C": 67.1, "300 °C": 85.3, "400 °C": 103.4}, "paths": [{"whole_spin": "singlet", "tries": 176, "path": "The lowest found. A lower one may exist.", "stages": [{"saddle_between": "the reactants' complex and the product, by descents on the potential, whose saddle is like this one", "imaginary_mode_cm-1": "1370i", "enthalpy_over_the_free_reactants_at_298_K_kJ_mol": {"ωB97M-V": 73.8, "PW6B95-D3(BJ)": 68.7, "PBE0-D3(BJ)": 61.8, "r²SCAN-D4": 51.4, "range": "22.4 kJ/mol, 35% of their mean size", "signs": "agree"}, "of_which_zero_point_kJ_mol": -8.4, "entropy_at_298_K_J_mol_K": -179.1, "parting": ["H–O 1.26 Å, order 0.37"], "forming": ["Mo–O 2.13 Å, order 0.54", "H–O 1.17 Å, order 0.53"], "charge_on_the_first_reactants_atoms_e": 0.0, "structure_Å": "Mo 0.00 0.00 0.00; Cl -1.91 1.10 -0.39; Cl -0.53 -1.78 -1.30; O 1.13 1.37 -0.01; O -0.10 -0.54 1.55; O 1.96 -0.55 -0.65; H 1.96 0.70 -0.50; C 2.48 -1.42 -1.58; C 2.70 -2.75 -1.22; H 2.43 -3.08 -0.21; C 3.26 -3.63 -2.15; H 3.43 -4.67 -1.87; C 3.59 -3.18 -3.43; H 4.03 -3.87 -4.15; C 3.37 -1.85 -3.78; H 3.63 -1.49 -4.78; C 2.81 -0.96 -2.86; H 2.63 0.08 -3.12"}], "lowest_complexes_found": [{"what": "the reactants' complex", "enthalpy_over_the_free_reactants_at_298_K_kJ_mol": {"ωB97M-V": -32.0, "PW6B95-D3(BJ)": -29.2, "PBE0-D3(BJ)": -27.9, "r²SCAN-D4": -28.7, "range": "4.1 kJ/mol, 14% of their mean size", "signs": "agree"}, "entropy_at_298_K_J_mol_K": -160.9, "parting": ["H–O 0.97 Å, order 0.94"], "forming": ["Mo–O 2.58 Å, order 0.16", "H–O 2.49 Å, order 0.00"], "charge_on_the_first_reactants_atoms_e": -0.11}]}], "rates": {"°C": [100, 200, 300, 400], "log10_rate_constant_cm3_per_molecule_and_s": {"ωB97M-V": [-25.6, -23.6, -22.3, -21.3], "PW6B95-D3(BJ)": [-24.9, -23.1, -21.8, -20.9], "PBE0-D3(BJ)": [-24.0, -22.3, -21.2, -20.4], "r²SCAN-D4": [-22.5, -21.2, -20.3, -19.6], "range": [3.1, 2.4, 2.0, 1.7]}, "ωB97M-V_log10_chance_per_collision": [-16.1, -14.1, -12.8, -11.9], "ωB97M-V_limited_at_300_°C_by": "a saddle", "ωB97M-V_tunnelling_factor_at_the_highest_saddle": [4.2, 2.3, 1.7, 1.5]}, "run_times": ["search over shapes, conformers and spins, with the learned potential OrbMol-v2, 3 runs (5 to 18 atoms): 24 to 88 s each on 4 vCPUs (AMD EPYC).", "ωB97X-D3(BJ) relaxations and vibrations, and single points in four functionals, in PySCF (5 atoms): 182 s on 8 vCPUs (Intel Xeon).", "ωB97X-D3(BJ) relaxations and vibrations, and single points in four functionals, in PySCF (13 atoms): 454 s on 4 vCPUs (Intel Xeon).", "ωB97X-D3(BJ) relaxations and vibrations, and single points in four functionals, in PySCF (18 atoms): 1,977 s on 16 vCPUs (AMD EPYC).", "search for a reaction's path, with the learned potential OrbMol-v2, 2 runs (18 atoms): 439 to 488 s each on 16 vCPUs (AMD EPYC).", "ωB97X-D3(BJ) saddle search and vibrations, and single points in four functionals, in PySCF (18 atoms): 1,354 s on 16 vCPUs (AMD EPYC).", "ωB97X-D3(BJ) relaxation of a complex, its vibrations, and single points in four functionals, in PySCF (18 atoms): 1,717 s on 16 vCPUs (AMD EPYC)."]}